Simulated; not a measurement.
{"formula": "La3Rh9Sn3Si2", "space_group": "P-62m", "property": "plasma frequency and Fermi velocity", "method": {"name": "r²SCAN", "program": "The DFT code and BoltzTraP2 26.3.1", "known_error": "In our tests on 28 metals, its plasma frequencies missed the measured ones by 13% in the median and were mostly too high, most of all in the magnets Fe and FeSn, at 1.7 and 2.6 times the measured."}, "notes": ["BoltzTraP2 interpolated the bands from 196 irreducible k-points. The sums over the Fermi surface are at 300 K, without spin–orbit coupling. The plasma frequency is Drude's, unscreened. All electrons are taken to have one mean free path λ, which isn't calculated. Correlations that make electrons heavier are left out."], "structure": {"cell": {"a": 9.983, "c": 3.514}, "sites": [["La", "3f", 0.3954, 0, 0], ["Rh", "3g", 0.1581, 0, 0.5], ["Rh", "6k", 0.1868, 0.7022, 0.5], ["Sn", "3f", 0.7576, 0, 0], ["Si", "2c", "1/3", "2/3", 0]], "relaxed_in": "r²SCAN", "starting_structure": "a guess, made by putting other elements into another crystal's structure, and relaxing or resizing it with learned potentials"}, "values": {"plasma_frequency_eV": 2.59, "rms_fermi_velocity_1e5_m_per_s": 4.88, "resistivity_times_mean_free_path_1e-16_ohm_m2": 36.9, "lowest_plasma_frequency_eV": 1.6, "highest_plasma_frequency_eV": 3.87, "resistivity_times_mean_free_path_along_best_axis_1e-16_ohm_m2": 17.7, "resistivity_times_mean_free_path_along_worst_axis_1e-16_ohm_m2": 80.1}, "ground_state": {"method": "r²SCAN", "program": "dft", "energy_above_hull_meV_per_atom": 20, "magnetic_order": "none"}, "notes_on_the_results": {"notes": ["The plasma frequency is 1.60 eV in the ab plane and 3.87 along c, with a root mean square of 2.59. On their own k-mesh, these sums have 0.19 states per eV and atom at the Fermi level.", "The resistivity times λ is 80.1 × 10⁻¹⁶ Ω m² in the ab plane and 17.7 along c, with a harmonic mean of 36.9."]}, "run_times": {"this_property": ["r²SCAN single point with band energies, 5 runs (17 atoms, 176 k-points): from 18 s (bands at 35 k-points) to 84 s (bands at 320 k-points) on 16 vCPUs (AMD EPYC), summing to 4.0 min.", "BoltzTraP2, band interpolation and Boltzmann transport, 3 runs (17 atoms, 9 bands): from 3 s (196 irreducible k-points) to 4 s (80 irreducible k-points) on 4 vCPUs (AMD EPYC), summing to 11 s.", "Together these used 65 vCPU-minutes."]}}